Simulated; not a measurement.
{"material": "amorphous Si₄₁Al₃₁Sc₂₈ oxide", "family": "silicate, aluminate and oxynitride glasses", "design": {"Al": 31, "Mg": 0, "Sr": 0, "La": 0, "Y": 0, "Sc": 28, "Ta": 0, "Ti": 0, "nitrogen": 0}, "nominal_atomic_percent": {"Si": 15.16, "Al": 11.46, "Sc": 10.35, "O": 63.03}, "method": "One small cell of this glass, which a learned potential quenched from the melt. r²SCAN in the DFT code relaxed the atoms without spin, in a cell whose volume the potential had set, and HSE06 was run on the result. A gap lies between a cell's highest filled and lowest empty levels at Γ, so tail and defect states count. The formation energy is from the elements' crystals and O₂ and N₂ molecules, with no correction. The quench is many orders of magnitude faster than any real melt's, and the glass has no hydrogen or pores, so a deposited film may be denser or lighter. This composition may crystallise or unmix when it is really melted.", "check_against_measurements": "None of these values has been checked against measurements.", "atoms_in_the_cell": {"Al": 10, "O": 51, "Sc": 8, "Si": 12}, "shows_crystalline_order": false, "formation_energy_ev_per_atom": -3.164, "r2scan_gap_ev": 4.673, "hse06_gap_ev": 5.954, "relaxation": {"converged": true, "steps": 6, "energy_change_ev": -0.106, "largest_force_left_ev_per_angstrom": 0.054}, "structure_from_the_learned_potential": {"cubic_cell_side_angstrom": 10.169, "positions_angstrom": {"Al": [[9.382, 3.248, 6.747], [0.145, 0.939, 2.757], [3.539, 4.497, 4.304], [8.8, 7.98, 7.578], [7.481, 9.659, 9.044], [2.431, 2.694, 7.229], [2.255, 9.697, 7.229], [8.998, 3.741, 3.626], [3.574, 5.421, 6.79], [7.923, 7.484, 1.812]], "O": [[4.112, 2.815, 3.707], [9.172, 9.048, 8.946], [6.903, 0.206, 0.317], [8.57, 9.056, 6.143], [6.827, 5.572, 9.32], [3.586, 0.152, 3.748], [9.702, 6.611, 6.985], [10.075, 0.116, 4.294], [1.569, 3.541, 0.706], [2.557, 7.912, 3.444], [4.978, 7.945, 4.627], [3.772, 2.177, 1.047], [2.284, 8.683, 8.763], [1.317, 2.287, 3.006], [9.636, 7.626, 1.523], [6.064, 2.556, 6.102], [3.092, 1.103, 6.79], [5.191, 5.19, 4.124], [3.096, 6.124, 5.227], [2.393, 4.794, 2.964], [8.689, 1.585, 6.124], [9.468, 4.379, 5.321], [2.553, 6.053, 8.054], [7.23, 5.992, 2.363], [7.025, 0.693, 7.895], [5.575, 3.948, 1.857], [8.885, 2.142, 3.012], [6.999, 7.994, 8.19], [2.954, 3.238, 8.841], [2.873, 8.584, 6.077], [5.249, 5.504, 7.04], [6.272, 0.189, 5.391], [5.932, 1.387, 2.373], [9.486, 5.137, 9.422], [7.31, 3.99, 3.941], [3.931, 9.053, 1.465], [0.615, 0.047, 6.902], [1.442, 9.817, 2.081], [7.695, 6.42, 5.402], [8.011, 3.994, 7.559], [0.765, 3.265, 7.481], [7.824, 3.194, 10.121], [9.539, 0.653, 1.122], [3.163, 3.811, 6.029], [7.252, 8.699, 2.942], [4.562, 7.213, 9.292], [6.693, 7.823, 0.52], [2.011, 6.547, 0.237], [10.109, 4.583, 2.525], [1.772, 1.04, 9.729], [10.165, 6.709, 4.289]], "Sc": [[7.843, 1.748, 1.268], [6.862, 8.375, 4.855], [0.588, 9.628, 0.131], [4.411, 1.274, 5.126], [5.818, 9.533, 1.739], [1.212, 4.891, 9.212], [6.526, 4.646, 5.957], [0.875, 6.697, 2.528]], "Si": [[2.914, 7.224, 9.213], [3.42, 7.699, 4.876], [2.894, 9.372, 2.653], [8.036, 4.464, 9.181], [9.314, 6.109, 5.484], [9.639, 0.111, 5.802], [6.189, 7.046, 9.331], [6.313, 4.869, 2.992], [4.813, 2.546, 2.24], [2.555, 2.351, 10.161], [1.335, 3.727, 2.341], [6.977, 1.26, 6.419]]}}, "structure_relaxed_by_dft": {"cubic_cell_side_angstrom": 10.169, "positions_angstrom": {"Al": [[9.385, 3.229, 6.74], [0.142, 0.946, 2.754], [3.531, 4.479, 4.296], [8.809, 8.007, 7.593], [7.501, 9.687, 9.053], [2.443, 2.69, 7.225], [2.281, 9.696, 7.197], [9.003, 3.736, 3.624], [3.57, 5.435, 6.766], [7.894, 7.455, 1.845]], "O": [[4.104, 2.787, 3.715], [9.19, 9.077, 8.956], [6.91, 0.221, 0.326], [8.578, 9.05, 6.134], [6.872, 5.594, 9.318], [3.532, 0.14, 3.784], [9.684, 6.617, 7.011], [10.089, 0.105, 4.288], [1.56, 3.558, 0.693], [2.527, 7.921, 3.427], [4.968, 7.926, 4.565], [3.754, 2.177, 1.057], [2.334, 8.711, 8.742], [1.309, 2.298, 2.995], [9.608, 7.564, 1.57], [6.068, 2.541, 6.097], [3.111, 1.104, 6.78], [5.195, 5.135, 4.159], [3.084, 6.119, 5.196], [2.409, 4.78, 2.947], [8.698, 1.576, 6.104], [9.453, 4.377, 5.328], [2.56, 6.083, 8.025], [7.183, 5.969, 2.357], [7.051, 0.708, 7.893], [5.583, 3.901, 1.869], [8.893, 2.136, 3.007], [7.014, 8.023, 8.211], [2.96, 3.272, 8.834], [2.896, 8.564, 6.064], [5.245, 5.5, 7.014], [6.26, 0.17, 5.404], [5.901, 1.347, 2.39], [9.52, 5.121, 9.423], [7.322, 3.984, 3.935], [3.929, 9.09, 1.473], [0.632, 0.031, 6.891], [1.437, 9.841, 2.059], [7.665, 6.403, 5.43], [8.026, 3.976, 7.577], [0.773, 3.229, 7.448], [7.836, 3.226, 10.167], [9.535, 0.667, 1.11], [3.173, 3.815, 6.031], [7.249, 8.688, 2.969], [4.584, 7.219, 9.269], [6.686, 7.822, 0.539], [2.025, 6.579, 0.202], [10.119, 4.6, 2.53], [1.782, 1.082, 9.708], [10.123, 6.73, 4.334]], "Sc": [[7.815, 1.77, 1.284], [6.825, 8.35, 4.869], [0.599, 9.709, 0.111], [4.42, 1.248, 5.109], [5.818, 9.519, 1.74], [1.238, 4.93, 9.234], [6.512, 4.62, 5.957], [0.823, 6.703, 2.594]], "Si": [[2.934, 7.246, 9.182], [3.408, 7.69, 4.841], [2.875, 9.384, 2.643], [8.057, 4.465, 9.188], [9.28, 6.106, 5.521], [9.65, 0.09, 5.792], [6.21, 7.06, 9.338], [6.3, 4.835, 3.002], [4.8, 2.519, 2.249], [2.566, 2.388, 10.151], [1.335, 3.732, 2.335], [6.983, 1.247, 6.412]]}}, "run_times": ["a learned potential's quench at 7 K/ps in LAMMPS, 4 melts to a run, 4 runs (403 atoms): 3,673 to 4,189 s each on 4 vCPUs (AMD EPYC).", "a learned potential's quench of 6 small cells in LAMMPS (81 atoms): 199 s on 4 vCPUs (AMD EPYC).", "r²SCAN relaxation, 6 runs (79 to 81 atoms): 26 to 63 s each on 16 vCPUs (AMD EPYC, Intel Xeon).", "r²SCAN single point, 6 runs (79 to 81 atoms): 8 to 11 s each on 16 vCPUs (Intel Xeon).", "HSE06 single point, 6 runs (79 to 81 atoms): 17 to 29 s each on 16 vCPUs (Intel Xeon)."]}